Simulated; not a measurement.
{"formula": "Ti6Ir2N", "space_group": "C2/m", "property": "Bader charges", "method": {"name": "r²SCAN, with Bader's analysis of the density", "program": "our DFT code", "known_error": "In our tests on over 100 crystals, our DFT code's and VASP's mean charges of an element differed by 0.01 e in the median, and by about 0.3 e at most, in perchlorates, where our DFT code's match a calculation with all the electrons."}, "notes": ["A Bader charge is not an oxidation state: in a salt it's usually smaller, and in an alloy it also counts how the atoms share the space.", "Our own script averages the atoms' charges, and gives any maximum of the density on a bond between two like atoms of a non-metal or metalloid to those atoms.", "Electrons between the atoms, as in an electride, count as an atom's unless the density has a maximum there.", "The values leave out spin–orbit coupling."], "structure": {"cell": {"a": 9.945, "b": 5.715, "c": 5.795, "beta": 125.5}, "sites": [["Ti", "4i", 0.2493, 0, 0.1746], ["Ti", "8j", 0.0419, 0.2475, 0.2902], ["Ir", "4i", 0.247, 0, 0.7444], ["N", "2a", 0, 0, 0]], "relaxed_in": "r²SCAN", "starting_structure": "a guess, made by putting other elements into a known structure and scaling its cell"}, "values": {"mean_charges_e": {"Ti": 1.25, "Ir": -2.8, "N": -1.9}, "mean_basin_volumes_Å3": {"Ti": 11.0, "Ir": 28.6, "N": 10.8}}, "ground_state": {"method": "r²SCAN", "program": "our DFT code", "energy_above_hull_meV_per_atom": 83, "magnetic_order": "none"}, "notes_on_the_results": {"notes": ["The remaining notes are on the crystal's structure and ground state.", "The crystal's relaxation began in space group P2_1/c with 18 atoms in the primitive cell, and ended within 0.03 Å of the higher symmetry of space group C2/m."]}, "run_times": {"this_property": ["Our DFT code, r²SCAN single point with Bader charges (9 atoms, 700 k-points): 9 s on 16 vCPUs (AMD EPYC)."]}}